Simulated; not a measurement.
{"property": "segregation of a dopant, solute or vacancy to a planar fault", "host": "Mo", "host_structure": "bcc", "fault": "coherent twin boundary on (1 1 2)", "guest": "Os on a site of Mo", "series": ["Guests on sites of Mo at the coherent twin boundary on (1 1 2) in bcc Mo"], "definition": "A segregation energy is that of the cell with the guest at a site, less that with it at the reference, 9.0 Å from the fault's middle. A negative one means that the fault binds the guest. The crystal is mirrored across the boundary.", "method": "r²SCAN, with plane waves and PAW, in a fixed periodic cell of 168 sites, in which the faults lie 18 Å apart and the guest 8.9 Å from its images. The learned potential PET-MAD, which knows no charge, relaxed 15 starts, with the guest or its neighbours pushed off each site. r²SCAN relaxed every atom, from each ideal site, keeping each start's symmetry, with each grain's centre held sideways, and also the joint centre of the two twin planes. The plane waves faded out smoothly about a cutoff of 540 eV, with Gaussian smearing of 0.2 eV, and energies are taken to zero width. It was relaxed on 4×4×1 k-points, and its energy is on 7×7×2. The DFT code's search for lower electronic states ran on each final structure, on the coarser mesh, and included magnetic ones. PBEsol and RPBE repeated the main sites as single points on r²SCAN's structures, at 330 and 330 eV. The structures were scaled by 0.993 for PBEsol and 1.008 for RPBE, which brings the pure host to that functional's own volume. There is no spin–orbit coupling, and no vibration or temperature. Neighbours are listed out to 3.33 Å, or to 1.22 times the nearest one's distance if that is more.", "known_errors": "These segregation energies haven't been checked against measurements. Wider or longer cells, or denser k-meshes, moved the energies of ten substitutional solutes in nonmagnetic elemental metals by 0.005 eV (5%) on average, and at most by 0.02. Larger cells weren't tried in compounds. A search with three times the starts and no symmetry changed one of 13 cases drawn at random, none of them an interstitial, by over 0.01 eV. That was Ni in TiN, by 0.06, which can leave its site in several directions. A metal's expansion is an estimate, corrected by the finer mesh's stress and a guessed stiffness, and can differ by 0.05 Å from its relaxed structure's.", "segregation_energy_on_the_site_nearest_the_fault's_middle_eV": {"r2SCAN": -0.387, "PBEsol": -0.38, "RPBE": -0.363}, "agreement": "The methods agree on the sign. They span 0.024, or 6% of their mean size.", "lowest_site_near_the_fault": {"height_ang": -1.36, "segregation_energy_eV": {"r2SCAN": -0.396, "PBEsol": -0.397, "RPBE": -0.38}}, "sites": [{"height_ang": 0.0, "segregation_energy_eV": {"r2SCAN": -0.387, "PBEsol": -0.38, "RPBE": -0.363}, "r2SCAN": {"without_the_guest": {"neighbours_ang": "2 Mo at 2.729, 2 Mo at 2.762, 4 Mo at 2.767, 4 Mo at 3.171, 2 Mo at 3.186", "bader_charge_e": 0.0}, "neighbours_ang": "1 Mo at 2.723, 2 Mo at 2.735, 5 Mo at 2.762, 4 Mo at 3.143, 2 Mo at 3.191", "move_off_the_site_ang": 0.03, "bader_charge_e": -1.19, "segregation_on_the_coarser_mesh_eV": -0.387}}, {"height_ang": -1.36, "segregation_energy_eV": {"r2SCAN": -0.396, "PBEsol": -0.397, "RPBE": -0.38}, "r2SCAN": {"without_the_guest": {"neighbours_ang": "1 Mo at 2.698, 3 Mo at 2.711, 2 Mo at 2.729, 2 Mo at 2.767, 1 Mo at 3.130, 2 Mo at 3.143, 2 Mo at 3.171", "bader_charge_e": -0.02}, "neighbours_ang": "1 Mo at 2.681, 3 Mo at 2.690, 1 Mo at 2.709, 1 Mo at 2.751, 2 Mo at 2.796, 1 Mo at 3.066, 2 Mo at 3.116, 2 Mo at 3.138", "move_off_the_site_ang": 0.05, "bader_charge_e": -1.2, "segregation_on_the_coarser_mesh_eV": -0.41}}, {"height_ang": -2.61, "segregation_energy_eV": {"r2SCAN": -0.148}, "r2SCAN": {"without_the_guest": {"neighbours_ang": "2 Mo at 2.711, 1 Mo at 2.719, 2 Mo at 2.729, 2 Mo at 2.734, 1 Mo at 2.762, 4 Mo at 3.143, 1 Mo at 3.150, 1 Mo at 3.186", "bader_charge_e": 0.01}, "neighbours_ang": "2 Mo at 2.715, 1 Mo at 2.724, 3 Mo at 2.742, 1 Mo at 2.749, 1 Mo at 2.761, 2 Mo at 3.107, 3 Mo at 3.127, 1 Mo at 3.167", "move_off_the_site_ang": 0.02, "bader_charge_e": -1.21, "segregation_on_the_coarser_mesh_eV": -0.164}}, {"height_ang": -7.75, "segregation_energy_eV": {"r2SCAN": 0.0}, "r2SCAN": {"without_the_guest": {"neighbours_ang": "7 Mo at 2.728, 1 Mo at 2.735, 6 Mo at 3.150", "bader_charge_e": 0.0}, "neighbours_ang": "1 Mo at 2.730, 6 Mo at 2.738, 1 Mo at 2.744, 5 Mo at 3.124, 1 Mo at 3.128", "move_off_the_site_ang": 0.0, "bader_charge_e": -1.23, "segregation_on_the_coarser_mesh_eV": -0.002}}, {"height_ang": -9.04, "role": "the reference", "stands_at_eV": 0.0, "r2SCAN": {"without_the_guest": {"neighbours_ang": "8 Mo at 2.728, 6 Mo at 3.150", "bader_charge_e": 0.0}, "neighbours_ang": "8 Mo at 2.736, 6 Mo at 3.125", "move_off_the_site_ang": 0.0, "bader_charge_e": -1.23}}], "relaxation_volume_at_the_reference_from_the_cell's_pressure_r2SCAN_ang3": -1.5, "clean_fault_r2SCAN": {"energy_mJ_per_m2": 637, "expansion_along_the_normal_ang": 0.07, "volume_for_each_site_ang3": 15.7}, "perfect_crystal_r2SCAN": {"space_group": "Im-3m (229)", "unstrained_cell_to_which_the_indices_refer": {"a_ang": 3.151, "b_ang": 3.151, "c_ang": 3.151, "alpha": 90.0, "beta": 90.0, "gamma": 90.0}, "bulk_modulus_at_fixed_shape_and_sites_GPa": 272}, "structures_r2SCAN": {"about": "The atoms are those nearest the guest, in Å from it, with z along the fault's normal.", "cell_ang": [[0.0, -8.912, 0.0], [8.186, 4.456, 0.0], [0.0, 0.0, 36.151]], "at_a_height_of_0.0_ang": ["Os 0.000 0.000 0.000", "Mo -2.723 0.000 0.000", "Mo -0.868 0.000 -2.594", "Mo -0.868 0.000 2.594", "Mo 0.952 -2.217 -1.342", "Mo 0.952 -2.217 1.342", "Mo 0.952 2.217 -1.342", "Mo 0.952 2.217 1.342", "Mo 2.764 0.000 0.000", "Mo -1.767 2.223 -1.346", "Mo -1.767 2.223 1.346", "Mo -1.767 -2.223 -1.346", "Mo -1.767 -2.223 1.346", "Mo 1.853 0.000 -2.598", "Mo 1.853 0.000 2.598", "Mo -3.599 0.000 -2.603", "Mo -3.599 0.000 2.603", "Mo 0.046 4.456 0.000", "Mo 0.048 -2.224 -3.890", "Mo 0.048 -2.224 3.890", "Mo 0.048 2.224 -3.890", "Mo 0.048 2.224 3.890", "Mo 3.684 -2.225 -1.355", "Mo 3.684 -2.225 1.355", "Mo 3.684 2.225 -1.355", "Mo 3.684 2.225 1.355"], "at_the_reference": ["Os 0.000 0.000 0.000", "Mo -0.909 0.000 -2.579", "Mo 0.909 0.000 2.579", "Mo -0.914 2.236 1.288", "Mo 0.914 2.236 -1.288", "Mo -0.914 -2.236 1.288", "Mo 0.914 -2.236 -1.288", "Mo 2.738 0.000 0.001", "Mo -2.738 0.000 -0.001", "Mo -1.804 2.210 -1.273", "Mo 1.804 2.210 1.273", "Mo -1.804 -2.210 -1.273", "Mo 1.804 -2.210 1.273", "Mo -1.809 0.000 2.549", "Mo 1.809 0.000 -2.549", "Mo 3.633 0.000 2.566", "Mo -3.633 0.000 -2.566", "Mo 0.004 2.226 3.856", "Mo -0.004 2.226 -3.856", "Mo 0.004 -2.226 3.856", "Mo -0.004 -2.226 -3.856", "Mo -3.638 -2.226 1.280", "Mo 3.638 2.226 -1.280", "Mo -3.638 2.226 1.280", "Mo 3.638 -2.226 -1.280", "Mo 0.000 -4.456 0.000"]}, "run_times": ["r²SCAN relaxation of the perfect crystal, in the DFT code (1 atoms): 13 s on 8 vCPUs (AMD EPYC).", "a search of a boundary's structures on the learned potential PET-MAD (28 atoms): 36 s on 16 vCPUs (Intel Xeon).", "r²SCAN relaxation of a fault, with single points of it and of the perfect crystal, in the DFT code, in which at least one calculation stopped for want of memory (28 atoms): 1,728 s on 16 vCPUs (AMD EPYC).", "a search of a guest's sites and forms on the learned potential PET-MAD (168 atoms): 58 s on 16 vCPUs (AMD EPYC).", "r²SCAN runs of the wide cell without a guest, in the DFT code, 2 runs (168 atoms): 357 to 1,948 s each on 16 vCPUs (AMD EPYC).", "r²SCAN relaxation and single point of a guest at one site, in the DFT code, 5 runs (168 atoms): 2,062 to 3,487 s each on 32 vCPUs (AMD EPYC).", "PBEsol search for the perfect crystal's volume, in the DFT code (1 atoms): 5 s on 8 vCPUs (AMD EPYC).", "PBEsol single points on r²SCAN's structures, in the DFT code, 3 runs (168 atoms): 1,235 to 1,627 s each on 16 vCPUs (AMD EPYC, Intel Xeon).", "RPBE search for the perfect crystal's volume, in the DFT code (1 atoms): 6 s on 8 vCPUs (AMD EPYC).", "RPBE single points on r²SCAN's structures, in the DFT code, 3 runs (168 atoms): 1,058 to 1,411 s each on 16 vCPUs (AMD EPYC)."]}